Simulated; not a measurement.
{"material": "amorphous Ta₄₄Si₂₄Al₁₉Sc₁₃ oxide", "family": "silicate, aluminate and oxynitride glasses", "design": {"Al": 19, "Mg": 0, "Sr": 0, "La": 0, "Y": 0, "Sc": 13, "Ta": 44, "Ti": 0, "nitrogen": 0}, "nominal_atomic_percent": {"Ta": 14.38, "Si": 7.84, "Al": 6.21, "Sc": 4.25, "O": 67.32}, "method": "One small cell of this glass, which a learned potential quenched from the melt. r²SCAN in the DFT code relaxed the atoms without spin, in a cell whose volume the potential had set, and HSE06 was run on the result. A gap lies between a cell's highest filled and lowest empty levels at Γ, so tail and defect states count. The formation energy is from the elements' crystals and O₂ and N₂ molecules, with no correction. The quench is many orders of magnitude faster than any real melt's, and the glass has no hydrogen or pores, so a deposited film may be denser or lighter. This composition may crystallise or unmix when it is really melted.", "check_against_measurements": "None of these values has been checked against measurements.", "atoms_in_the_cell": {"Al": 5, "O": 53, "Sc": 4, "Si": 6, "Ta": 11}, "shows_crystalline_order": false, "formation_energy_ev_per_atom": -3.068, "r2scan_gap_ev": 3.909, "hse06_gap_ev": 5.029, "relaxation": {"converged": true, "steps": 7, "energy_change_ev": -0.201, "largest_force_left_ev_per_angstrom": 0.07}, "structure_from_the_learned_potential": {"cubic_cell_side_angstrom": 10.394, "positions_angstrom": {"Al": [[4.543, 1.676, 9.733], [0.037, 9.689, 2.03], [6.081, 7.727, 4.496], [1.709, 7.087, 7.814], [0.2, 8.026, 0.041]], "O": [[4.766, 3.447, 2.755], [2.132, 2.292, 3.626], [4.151, 10.284, 6.777], [6.547, 4.228, 4.568], [5.12, 5.355, 1.143], [8.346, 0.105, 9.036], [1.337, 4.464, 8.632], [2.993, 6.161, 7.026], [8.832, 9.876, 2.693], [9.095, 7.326, 9.898], [8.185, 2.724, 10.083], [6.791, 10.113, 7.02], [3.328, 1.847, 8.421], [9.723, 9.666, 5.229], [1.379, 6.993, 9.573], [3.575, 5.06, 9.423], [5.397, 3.229, 9.919], [5.275, 6.998, 5.848], [3.886, 1.22, 0.93], [1.078, 10.224, 3.323], [0.275, 6.403, 7.024], [10.093, 1.735, 4.717], [6.151, 6.493, 3.285], [5.353, 9.359, 4.387], [9.751, 3.618, 3.122], [7.439, 2.983, 2.546], [0.939, 0.775, 8.665], [5.772, 0.575, 9.297], [9.706, 2.623, 8.091], [1.572, 4.938, 3.597], [10.376, 4.756, 0.643], [9.575, 4.15, 5.592], [5.216, 3.8, 7.41], [3.036, 6.988, 4.456], [1.529, 3.621, 6.253], [4.163, 4.592, 5.432], [0.618, 7.987, 1.79], [8.029, 7.301, 7.079], [5.032, 2.081, 5.293], [6.631, 8.437, 9.112], [2.4, 6.221, 1.503], [2.441, 3.556, 0.943], [7.467, 0.692, 4.628], [2.006, 8.805, 7.721], [8.579, 4.988, 8.246], [7.761, 8.312, 4.606], [1.636, 0.501, 5.872], [0.043, 7.029, 4.142], [6.277, 5.514, 9.179], [7.184, 2.889, 6.441], [10.393, 9.802, 0.253], [7.792, 5.108, 1.384], [10.169, 1.953, 0.923]], "Sc": [[3.168, 4.009, 7.54], [7.108, 3.485, 8.402], [9.468, 7.571, 5.76], [8.153, 2.805, 4.554]], "Si": [[6.84, 9.987, 8.651], [0.529, 0.34, 4.731], [5.62, 3.568, 5.801], [3.903, 6.212, 5.652], [5.051, 4.834, 10.038], [8.341, 9.779, 4.204]], "Ta": [[7.687, 6.843, 8.801], [5.613, 0.291, 5.647], [9.742, 1.24, 9.597], [8.944, 3.539, 1.33], [10.199, 4.333, 7.407], [6.295, 4.775, 2.588], [1.736, 5.143, 0.085], [2.404, 0.234, 7.545], [1.618, 6.774, 3.183], [3.326, 2.507, 2.163], [0.796, 3.462, 4.456]]}}, "structure_relaxed_by_dft": {"cubic_cell_side_angstrom": 10.394, "positions_angstrom": {"Al": [[4.527, 1.684, 9.747], [0.038, 9.682, 2.031], [6.07, 7.766, 4.492], [1.706, 7.08, 7.826], [0.204, 8.022, 0.056]], "O": [[4.774, 3.465, 2.697], [2.154, 2.283, 3.657], [4.142, 10.339, 6.796], [6.548, 4.218, 4.541], [5.151, 5.366, 1.12], [8.308, 0.131, 9.053], [1.323, 4.483, 8.613], [2.992, 6.179, 7.005], [8.853, 9.914, 2.715], [9.111, 7.34, 9.842], [8.22, 2.738, 10.072], [6.774, 10.069, 7.032], [3.291, 1.843, 8.458], [9.738, 9.652, 5.228], [1.387, 6.987, 9.587], [3.582, 5.035, 9.417], [5.424, 3.22, 9.926], [5.276, 7.003, 5.833], [3.878, 1.226, 0.955], [1.115, 10.177, 3.324], [0.25, 6.429, 7.04], [10.121, 1.709, 4.698], [6.151, 6.518, 3.275], [5.322, 9.393, 4.406], [9.796, 3.61, 3.117], [7.462, 2.97, 2.544], [0.891, 0.78, 8.637], [5.728, 0.563, 9.281], [9.704, 2.637, 8.085], [1.581, 4.95, 3.624], [0.015, 4.739, 0.656], [9.584, 4.135, 5.573], [5.204, 3.785, 7.384], [3.058, 7.007, 4.428], [1.517, 3.618, 6.255], [4.145, 4.597, 5.419], [0.606, 7.974, 1.807], [8.012, 7.326, 7.096], [5.026, 2.078, 5.227], [6.64, 8.437, 9.143], [2.394, 6.209, 1.504], [2.44, 3.547, 0.959], [7.471, 0.691, 4.649], [2.011, 8.815, 7.751], [8.556, 4.998, 8.211], [7.753, 8.333, 4.613], [1.654, 0.486, 5.868], [0.098, 7.056, 4.197], [6.272, 5.493, 9.152], [7.158, 2.863, 6.425], [10.369, 9.799, 0.249], [7.816, 5.117, 1.39], [10.156, 1.902, 0.946]], "Sc": [[3.161, 4.012, 7.528], [7.11, 3.485, 8.39], [9.475, 7.564, 5.778], [8.154, 2.77, 4.566]], "Si": [[6.812, 9.982, 8.664], [0.543, 0.316, 4.718], [5.613, 3.558, 5.774], [3.907, 6.216, 5.639], [5.065, 4.814, 10.026], [8.351, 9.792, 4.214]], "Ta": [[7.677, 6.856, 8.806], [5.609, 0.309, 5.675], [9.719, 1.245, 9.613], [8.926, 3.5, 1.363], [10.175, 4.324, 7.401], [6.308, 4.817, 2.564], [1.734, 5.146, 0.085], [2.385, 0.239, 7.556], [1.625, 6.772, 3.195], [3.335, 2.512, 2.171], [0.827, 3.434, 4.448]]}}, "run_times": ["a learned potential's quench at 7 K/ps in LAMMPS, 4 melts to a run, 4 runs (398 to 401 atoms): 2,949 to 3,290 s each on 4 vCPUs (AMD EPYC, Intel Xeon).", "a learned potential's quench of 6 small cells in LAMMPS (80 atoms): 197 s on 4 vCPUs (AMD EPYC).", "r²SCAN relaxation, 6 runs (79 to 82 atoms): 25 to 195 s each on 16 vCPUs (AMD EPYC, Intel Xeon).", "r²SCAN single point, 6 runs (79 to 82 atoms): 9 to 17 s each on 16 vCPUs (AMD EPYC, Intel Xeon).", "HSE06 single point, 6 runs (79 to 82 atoms): 15 to 38 s each on 16 vCPUs (AMD EPYC, Intel Xeon)."]}